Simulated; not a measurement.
{"material": "amorphous Si₆₆Mg₁₈La₁₆ oxide", "family": "silicate, aluminate and oxynitride glasses", "design": {"Al": 0, "Mg": 18, "Sr": 0, "La": 16, "Y": 0, "Sc": 0, "Ta": 0, "Ti": 0, "nitrogen": 0}, "nominal_atomic_percent": {"Si": 24.09, "Mg": 6.57, "La": 5.84, "O": 63.5}, "method": "One small cell of this glass, which a learned potential quenched from the melt. r²SCAN in the DFT code relaxed the atoms without spin, in a cell whose volume the potential had set, and HSE06 was run on the result. A gap lies between a cell's highest filled and lowest empty levels at Γ, so tail and defect states count. The formation energy is from the elements' crystals and O₂ and N₂ molecules, with no correction. The quench is many orders of magnitude faster than any real melt's, and the glass has no hydrogen or pores, so a deposited film may be denser or lighter. This composition may crystallise or unmix when it is really melted.", "check_against_measurements": "None of these values has been checked against measurements.", "atoms_in_the_cell": {"La": 4, "Mg": 5, "O": 51, "Si": 20}, "shows_crystalline_order": false, "formation_energy_ev_per_atom": -3.042, "r2scan_gap_ev": 4.714, "hse06_gap_ev": 6.064, "relaxation": {"converged": true, "steps": 12, "energy_change_ev": -0.17, "largest_force_left_ev_per_angstrom": 0.043}, "structure_from_the_learned_potential": {"cubic_cell_side_angstrom": 10.442, "positions_angstrom": {"La": [[5.045, 7.666, 4.182], [7.415, 2.175, 7.856], [3.24, 2.369, 3.482], [3.25, 5.892, 1.561]], "Mg": [[1.821, 7.776, 6.759], [3.995, 2.267, 7.091], [1.795, 0.166, 7.56], [0.565, 4.453, 7.215], [9.218, 4.306, 9.702]], "O": [[9.378, 6.586, 5.73], [6.025, 9.253, 6.525], [2.826, 2.661, 10.208], [5.993, 6.488, 9.86], [5.111, 2.111, 8.922], [0.788, 1.107, 9.528], [3.02, 3.521, 5.552], [2.644, 0.331, 2.74], [3.309, 9.622, 0.362], [4.973, 5.034, 8.062], [5.729, 3.131, 6.531], [9.706, 8.699, 4.236], [10.082, 0.866, 4.792], [4.863, 4.218, 0.119], [7.884, 7.601, 7.619], [2.004, 8.861, 8.488], [7.614, 4.128, 2.93], [7.197, 5.307, 6.51], [7.295, 7.564, 4.365], [9.206, 10.214, 0.178], [4.704, 5.552, 5.641], [9.432, 5.45, 8.045], [7.909, 2.419, 4.872], [3.038, 5.719, 3.876], [3.008, 7.066, 10.146], [6.648, 0.425, 0.335], [0.701, 3.829, 9.145], [10.254, 3.188, 3.735], [8.554, 9.901, 6.315], [7.487, 9.955, 8.622], [9.769, 4.353, 1.401], [10.371, 1.831, 1.452], [2.139, 2.146, 7.698], [5.577, 6.789, 1.967], [7.194, 4.151, 9.213], [0.765, 9.448, 6.289], [7.911, 5.927, 0.996], [5.379, 3.029, 3.824], [4.541, 8.806, 8.632], [5.097, 10.013, 2.363], [4.771, 1.904, 1.241], [8.878, 2.235, 9.697], [3.668, 8.22, 6.115], [1.953, 5.772, 6.408], [3.789, 0.298, 6.868], [7.359, 8.39, 0.509], [9.306, 6.253, 3.174], [3.281, 8.149, 2.589], [7.037, 1.477, 2.638], [9.842, 3.018, 6.433], [1.819, 3.7, 2.122]], "Si": [[7.693, 9.78, 10.252], [9.885, 1.237, 0.018], [8.469, 6.198, 7.024], [0.289, 3.239, 2.175], [1.602, 2.514, 9.157], [4.446, 9.284, 7.07], [3.463, 9.627, 1.994], [3.073, 5.141, 5.385], [8.865, 7.307, 4.342], [6.933, 2.804, 3.604], [7.486, 9.096, 7.225], [5.833, 4.957, 9.43], [6.658, 6.963, 0.802], [8.598, 5.176, 2.229], [3.182, 8.54, 9.556], [5.689, 4.727, 6.63], [5.915, 0.818, 1.697], [9.934, 9.816, 5.394], [4.423, 2.638, 10.253], [9.559, 2.396, 4.992]]}}, "structure_relaxed_by_dft": {"cubic_cell_side_angstrom": 10.442, "positions_angstrom": {"La": [[5.049, 7.568, 4.182], [7.161, 2.011, 8.133], [3.24, 2.381, 3.459], [3.137, 5.986, 1.547]], "Mg": [[2.012, 7.782, 6.764], [3.914, 2.305, 7.044], [1.857, 0.144, 7.462], [0.51, 4.475, 7.215], [9.146, 4.269, 9.685]], "O": [[9.355, 6.59, 5.738], [6.165, 9.544, 6.65], [2.674, 2.589, 10.252], [5.995, 6.484, 9.856], [4.927, 2.133, 8.924], [0.653, 1.068, 9.497], [2.993, 3.502, 5.549], [2.652, 0.348, 2.782], [3.267, 9.717, 0.374], [4.943, 5.055, 8.027], [5.726, 3.077, 6.587], [9.756, 8.673, 4.187], [10.154, 0.847, 4.833], [4.681, 4.27, 0.069], [7.731, 7.525, 7.574], [2.106, 8.909, 8.456], [7.577, 4.149, 2.919], [7.189, 5.245, 6.468], [7.308, 7.606, 4.365], [9.157, 10.231, 0.4], [4.716, 5.477, 5.604], [9.364, 5.452, 8.063], [7.96, 2.331, 4.751], [3.022, 5.731, 3.894], [3.132, 7.165, 10.136], [6.569, 0.421, 0.179], [0.62, 3.795, 9.131], [10.302, 3.173, 3.724], [8.741, 9.753, 6.366], [7.737, 9.848, 8.701], [9.759, 4.35, 1.401], [0.018, 1.857, 1.453], [2.088, 2.101, 7.71], [5.569, 6.698, 1.982], [7.08, 4.1, 9.264], [0.936, 9.387, 6.167], [7.921, 5.922, 0.968], [5.417, 2.915, 3.831], [4.641, 8.984, 8.693], [5.117, 10.078, 2.306], [4.749, 1.958, 1.206], [8.795, 2.228, 9.819], [3.89, 8.236, 6.196], [1.991, 5.781, 6.43], [3.824, 0.342, 6.801], [7.28, 8.394, 0.608], [9.294, 6.251, 3.176], [3.324, 8.184, 2.581], [7.09, 1.533, 2.434], [9.878, 3.062, 6.373], [1.828, 3.791, 2.116]], "Si": [[7.706, 9.746, 10.33], [9.843, 1.232, 0.092], [8.42, 6.163, 7.0], [0.319, 3.272, 2.17], [1.489, 2.457, 9.144], [4.572, 9.392, 7.108], [3.473, 9.674, 1.996], [3.066, 5.116, 5.385], [8.87, 7.312, 4.341], [6.963, 2.756, 3.535], [7.596, 9.079, 7.26], [5.732, 4.964, 9.425], [6.637, 6.922, 0.82], [8.593, 5.171, 2.224], [3.26, 8.652, 9.56], [5.691, 4.679, 6.626], [5.902, 0.86, 1.585], [10.052, 9.764, 5.357], [4.265, 2.676, 10.264], [9.589, 2.376, 4.975]]}}, "run_times": ["a learned potential's quench at 7 K/ps in LAMMPS, 4 melts to a run, 4 runs (400 atoms): 4,060 to 4,275 s each on 4 vCPUs (AMD EPYC).", "a learned potential's quench of 6 small cells in LAMMPS (77 atoms): 297 s on 4 vCPUs (AMD EPYC).", "r²SCAN relaxation, 6 runs (77 to 82 atoms): 37 to 108 s each on 16 vCPUs (AMD EPYC, Intel Xeon).", "r²SCAN single point, 6 runs (77 to 82 atoms): 7 to 16 s each on 16 vCPUs (Intel Xeon).", "HSE06 single point, 6 runs (77 to 82 atoms): 15 to 29 s each on 16 vCPUs (Intel Xeon)."]}